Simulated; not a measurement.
{"formula": "Ca3P6O6N8", "space_group": "P-3", "property": "band gap", "method": {"name": "HSE06, without phonons or spin–orbit coupling, but for the values that name the coupling", "program": "dft"}, "values": {"band_gap_eV": 5.77, "gap_type": "indirect", "valence_top_at": "A", "conduction_bottom_at": "Γ", "least_direct_gap_eV": 5.81, "least_direct_gap_at": "Γ", "band_gap_with_spin_orbit_eV": 5.77}, "structure": {"cell": {"a": 7.224, "c": 5.834}, "sites": [["Ca", "1a", 0, 0, 0], ["Ca", "2d", "1/3", "2/3", 0.1184], ["P", "6g", 0.1779, 0.3966, 0.6172], ["O", "6g", 0.0748, 0.3605, 0.8532], ["N", "2d", "1/3", "2/3", 0.5878], ["N", "6g", 0.0334, 0.3338, 0.3896]], "relaxed_in": "r²SCAN", "starting_structure": "a guess, made by putting other elements into another crystal's structure, and relaxing or resizing it with learned potentials"}, "ground_state": {"method": "r²SCAN", "program": "dft", "energy_above_hull_meV_per_atom": 4, "band_gap_eV": 4.83, "magnetic_order": "none"}, "notes_on_the_results": {"notes": ["Spin–orbit coupling doesn't change the gap in r²SCAN on this structure, and so is taken not to change HSE06's."], "on_the_method": {"known_error": "In our tests on crystals other than halides to which it gave 4 to 6 eV, HSE06 missed 14 measured band gaps by 0.4 eV on average, nearly always too narrow, and 28 edges of absorption by as much, either way."}}, "run_times": {"this_property": ["HSE06 single point with band energies (23 atoms, 24 k-points, bands at 1 k-point): 20 s on 16 vCPUs (AMD EPYC).", "r²SCAN+SOC single point with band energies (23 atoms, 4×4×4 k-mesh, with a search for the band edges over many further k-points): 15 s on 16 vCPUs (AMD EPYC).", "Together these used 9.3 vCPU-minutes.", "Of these, the runs added for a study of the band edges with spin–orbit coupling (methods run: r²SCAN+SOC) used 4.0 vCPU-minutes.", "A calculation may also rest on runs that weren't added for it."]}}